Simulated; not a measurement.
{"formula": "YVOSe2", "space_group": "C2/m", "property": "magnetic ground state among collinear orders", "method": {"name": "r²SCAN", "program": "dft", "known_error": "On metals of V to Ni other than oxides and halides in our tests, it told rightly whether a magnet has a net moment or is an antiferromagnet in 82 of 96, made strong magnets' net moments 14% too large on average, and gave moments to 13 of 22 that have no magnetic order. Its competing phases and elements may have used one too. Put on one zero, their energies agreed within 0.13 meV per atom in nine of ten, but about one magnetic run in fifty ended in another state."}, "notes": ["The moments are spins alone, and a site's is that within a sphere whose radius is about 0.4 of its atom's shortest bond.", "A label such as V1 counts that element's sites, in the structure's order.", "The polarisation is averaged over about 0.1 eV.", "Moments that are too large can reverse the polarisation's sign, as they do in iron.", "In our tests r²SCAN made most magnetic metals' net moments too large, a few by over half. A weak moment can be several times too large, and even a large one may not be real."], "caution": "Some of these results are doubtful; see the notes after them.", "values": {"magnetic_order": "ferromagnetic", "kind_of_order_is_decided_in_this_method": false, "net_moment_μB_per_formula_unit": 2.0, "magnetisation_T": 0.26, "site_moments_μB": {"V1": 1.84, "V2": 1.54, "Se1": -0.03, "Se2": -0.08}, "spin_polarisation_at_fermi_level_percent": 49, "list_of_orders": [{"order": "parallel spins", "energy_meV_per_magnetic_atom": 0}, {"order": "spins opposed in none of the V1–V1 pairs at 3.68 Å, none of the V1–V2 pairs at 4.62 Å, all of the V1–V1 pairs at 6.08 Å and 1/3 of the V1–V2 pairs at 6.96 Å", "energy_meV_per_magnetic_atom": 3.3}, {"order": "spins opposed in half of the V1–V1 pairs at 3.68 Å, 1/4 of the V1–V2 pairs at 4.62 Å, 1/4 of the V1–V1 pairs at 6.08 Å and 2/3 of the V1–V2 pairs at 6.96 Å", "energy_meV_per_magnetic_atom": 9.6}, {"order": "spins opposed in all of the V1–V1 pairs at 3.68 Å, half of the V1–V2 pairs at 4.62 Å, half of the V1–V1 pairs at 6.08 Å and 2/3 of the V1–V2 pairs at 6.96 Å", "energy_meV_per_magnetic_atom": 15.0}]}, "structure": {"cell": {"a": 11.596, "b": 3.681, "c": 8.471, "beta": 93.58}, "sites": [["Y", "4i", 0.2261, 0, 0.3177], ["V", "2a", 0, 0, 0], ["V", "2d", 0, 0.5, 0.5], ["O", "4i", 0.3347, 0, 0.5562], ["Se", "4i", 0.058, 0, 0.7059], ["Se", "4i", 0.3535, 0, 0.9452]], "relaxed_in": "r²SCAN", "starting_structure": "a guess, made by putting other elements into another crystal's structure, and relaxing or resizing it with learned potentials"}, "ground_state": {"method": "r²SCAN", "program": "dft", "energy_above_hull_meV_per_atom": 62}, "notes_on_the_results": {"notes": ["By their coarse meshes of k-points, the list's energies can be several meV off.", "The magnetic order is undecided, since the lowest states are too close to rank with confidence. One of them has opposed spins and no net moment, and the values are for another.", "This is the lowest state found from 11 collinear starts. The list's distances and energies, per V, are from rougher runs with fewer k-points, on the structure relaxed from parallel spins. With the two compared states relaxed and with the full k-points, the best other state lies 3.0 meV per V higher. The list leaves out further states, from +10.2 up.", "The minority spin has a gap of 0.65 eV, with the Fermi level within 0.05 eV of its lower edge.", "The ground state's bands, in r²SCAN, touch or overlap only slightly, and that functional can close a real gap."]}}